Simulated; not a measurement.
{"formula": "Lu3C2H", "space_group": "Immm", "property": "relaxed structure and formation energy", "method": {"name": "r²SCAN", "program": "dft", "known_error": "On alloys and other crystals with few anions or none in our tests, it missed measured formation enthalpies by 0.05 eV per atom and volumes by 1.5% on average. Its competing phases and elements may have used any of our builds. Put on one zero, their energies agreed within 0.13 meV per atom in nine of ten, but about one magnetic run in fifty ended in another state."}, "notes": ["A learned potential took the relaxation's first steps, and DFT finished it. No distortion of lower symmetry was looked for, except any that an order of spins or orbitals brings, so the crystal may be unstable against one.", "The hull is built from a list of measured and predicted phases of these elements, in the same method. Most of those were relaxed by a learned potential and then loosely by DFT, which in a few left the potential's cell as it was.", "A label such as Lu1 counts that element's sites, in the structure's order.", "The formation energy is relative to hcp Lu (ferromagnetic in r²SCAN, unlike the real metal; the moments lower that metal by about 25 meV per Lu atom), graphite and H₂ molecules.", "Our list of phases has no other structure of this formula, so none was compared."], "caution": "Some of these results are doubtful; see the notes after them.", "values": {"formation_energy_eV_per_atom": -0.626, "energy_above_hull_meV_per_atom": 0, "cohesive_energy_eV_per_atom": 5.72, "band_gap_eV": 0.0, "states_at_fermi_level_per_eV_per_atom": 0.03, "unenhanced_sommerfeld_coefficient_mJ_per_K2_per_mol_of_atoms": 0.07, "density_g_per_cm3": 10.23, "volume_Å3_per_atom": 14.87, "magnetic_order": "none", "dimensions_of_bonding": 3, "is_polar": false, "nearest_neighbours_Å": {"Lu–C": 2.37, "Lu–H": 2.42}, "neighbours": {"Lu1": "2 H at 2.42 Å, 4 C at 2.44 Å and 12 Lu (2 at 3.31, 2 at 3.49 and 8 at 3.57 Å) [LuH₂C₄ octahedron]", "Lu2": "4 C (2 at 2.37 and 2 at 2.44 Å), 2 H at 2.62 Å and 11 Lu at 3.28 to 3.57 Å [LuC₄H₂ octahedron, uneven bonds, angles 83 to 95°]", "C": "6 Lu (2 at 2.37 and 4 at 2.44 Å)", "H": "6 Lu (2 at 2.42 and 4 at 2.62 Å)"}, "lowest_mixture_of_other_formulas": [{"formula": "Lu4C3", "space_group": "I-43d", "share_of_atoms": 0.583, "formation_energy_eV_per_atom": -0.502, "structure_is_by_analogy": true}, {"formula": "Lu2CH2", "space_group": "P-3m1", "share_of_atoms": 0.417, "formation_energy_eV_per_atom": -0.717, "structure_is_by_analogy": true}], "energy_above_that_mixture_meV_per_atom": -34}, "structure": {"cell": {"a": 3.493, "b": 4.848, "c": 10.539}, "sites": [["Lu", "2a", 0, 0, 0], ["Lu", "4i", 0, 0, 0.3142], ["C", "4j", 0.5, 0, 0.1617], ["H", "2d", 0.5, 0, 0.5]], "relaxed_in": "r²SCAN", "before_relaxation": {"source": "a guess, made by putting other elements into another crystal's structure, and relaxing or resizing it with learned potentials", "space_group": "Immm", "cell": {"a": 3.469, "b": 4.813, "c": 10.418}, "sites": [["Lu", "2a", 0, 0, 0], ["Lu", "4i", 0, 0, 0.3146], ["C", "4j", 0.5, 0, 0.1624], ["H", "2d", 0.5, 0, 0.5]]}}, "notes_on_the_results": {"notes": ["The states at the Fermi level are averaged over about 0.1 eV. Its bands overlap so little that this average may be what gives it most of them, so they and the Sommerfeld coefficient are only rough.", "Through its 4 C and 2 H, each Lu shares edges with 12 Lu, and corners with 6 Lu (Lu–C/H–Lu 168 to 180°).", "The relaxed crystal is itself among the listed phases, one built by analogy with a form of Sc₃C₂H.", "No lower state came from starting with parallel spins.", "It has no gap, as the valence and conduction bands overlap, by at least 0.09 eV.", "Its bands, in r²SCAN, touch or overlap only slightly, and that functional can close a real gap."]}, "run_times": {"relaxation_and_ground_state": ["The learned potential PET-MAD, first guess at the structure, which DFT may not use (6 atoms): 12 s on 4 vCPUs (AMD EPYC).", "r²SCAN single point, 5 runs (6 atoms): from 8 s (432 k-points, light settings) to 18 s (960 k-points) on 4 vCPUs (Intel Xeon), summing to 67 s.", "r²SCAN relaxation (6 atoms, 480 k-points, 6 steps): 19 s on 4 vCPUs (Intel Xeon).", "r²SCAN single point with band energies, 2 runs (6 atoms, 480 k-points): 7 s (bands at 408 k-points) and 7 s (bands at 1,337 k-points) on 16 vCPUs.", "r²SCAN single point with band energies, 2 runs (6 atoms, 480 k-points): 11 s (bands at 15 k-points) and 13 s (bands at 16 k-points) on 4 vCPUs (Intel Xeon).", "Together these used 12 vCPU-minutes."]}}